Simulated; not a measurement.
{"reaction": "NH3 + cyclo[OSiH2OSiH2OSiH2] → NH2SiH2OSiH2OSiH2OH", "site": "cyclo[OSiH2OSiH2OSiH2] stands for a siloxane ring of three Si. The surface is silica.", "what": "Exchange, which opens the ring. It breaks H–N and Si–O, and makes H–O and Si–N.", "about": "In area-selective deposition, unwanted growth often starts at a few sites or flaws of the surface that should stay bare. This is one first reaction at such a site, of a precursor, a fragment of one, an inhibitor, a co-reactant or a by-product. The second reactant is a small molecule that stands for one site of a surface, and its other groups only cap the bonds that would go on into the solid. It's free in the gas, so it lacks the solid's stiffness, crowding and neighbouring sites, and a cap that bends round and binds can set a value or a trend. Each molecule is taken as a monomer, though some dimerise, as many of Al's do. The entropies and rates are those of two free molecules, so they don't give a chance of sticking to a surface. The reaction was listed by rule, so the same pair may react faster in another way, and its molecules may never have been made. A complex may be held by a cap, and needn't be the lowest. Formulas show which atoms were joined at the start, and no multiple bonds.", "method": {"program": "PySCF 2.15.1, in Gaussian basis sets with density fitting. Elements beyond Kr have scalar-relativistic core potentials, and lighter ones no relativity.", "search": "The learned potential OrbMol-v2 searched each molecule's shapes, conformers and spins. It sought the path from random guesses with the bonds half made, and by drawing the free molecules together, and followed each saddle down on both sides. Isomers of one complex are taken to interconvert freely.", "structures": "The lowest few forms of each molecule and the lowest path's saddles were relaxed in ωB97X-D3(BJ), in def2-TZVP with def2-SVP on C and H. So were that path's intermediates, and the reactants' complex and the deepest one where the potential binds them by over 34 kJ/mol, in one whole spin. That functional also gave the harmonic vibrations (by finite differences), the dipoles, the Mayer bond orders and the Hirshfeld charges, whose free atoms are spherical, spin-restricted Hartree–Fock ones.", "energies": "Single points on those structures in def2-TZVPD, with no counterpoise correction. ωB97M-V is the main method, and each molecule has the spin that is lowest in it. Open shells are unrestricted, and so is a singlet saddle, pair's complex or molecule with a partly filled d shell, where ωB97X-D3(BJ) finds that lower. Those states were tested for stability only in that functional, from which the others start. The d⁰ molecules of Cr, Ru and Os were tested too, unless a doubt says otherwise, but are taken as open shells only where all four functionals prefer that by 8 kJ/mol or more, since exact exchange favours it. Other singlet molecules are restricted and untested. r²SCAN has no exact exchange, and usually puts barriers too low. Spin–orbit coupling is left out, but for the levels of free O, OH and halogen atoms, which are from separate first-order PBE0 runs in our DFT code.", "CCSD(T)": "On restricted Hartree–Fock orbitals with a frozen core, in def2-TZVPP, plus MP2's change on going to def2-QZVPP. It isn't extrapolated to a complete basis. Transition metals' outer s and p shells, and the d shells of Ga to Br and In to I, are correlated in these valence bases with no counterpoise correction, which overbinds their saddles and complexes (by up to 26 kJ/mol, or 39%, in a few tests in MP2).", "thermal_terms": "Ideal gases at 1 bar, of rigid rotors with unscaled harmonic vibrations, each in one conformer. The entropy of modes under about 100 cm⁻¹ is damped by Grimme's formula. All the methods share these terms.", "rates": "Transition-state theory from the free reactants over each saddle, with Eckart's tunnelling. That is in series with their meeting, as hard spheres 5 Å across, and with the products' parting, by detailed balance with such a meeting (or for a single product, with its falling apart at kT/h). They're forward rates, in the limit of high pressure, with any complex in a steady state. An error of 10 kJ/mol changes one eightfold at 300 °C. The shared entropies' error can be tenfold too, and isn't in the spread."}, "known_errors": ["Against measurements on small molecules, ωB97M-V missed three of our five marks. Its reaction enthalpies are off by 7 kJ/mol on average (8%) in 27 cases with no transition metal, which passed, and by 20 (24%) in 14 with one, which missed. Its 16 rates of abstraction are off threefold on average, which passed. Its 12 other rates are off twentyfold, and their changes between like cases by 106%, which missed. The worst are its only two of transition metals: Ti(NMe2)4 with NH3 is ten million times too slow, for no known reason, and Fe(CO)4 with H2, which changes spin, 20,000 times too fast. Its 20 activation energies are off by 7 kJ/mol (42%), which missed. In that order CCSD(T), which lacks that Ti case, is off by 6%, 16%, elevenfold, eightfold and 21%. Four more cases have no calculated rate. Nearly all the rates are of silanes and germanes, and none is of Mo, W, Ru, Rh or Ir, nor of an exchange between centres, a silylation, an addition to an oxo or a transfer of O.", "In 47 random cases with a rate, most of them small, a separate search from other random starts gave one over ten times higher in 1 (2%), by 300,000 times, and over ten times lower in 2.", "DFT refines only the potential's lowest saddle for a stage, unless that fails. ", "No site's model was checked against a measurement on a surface. So a small difference between two sites may be chance."], "molecules": {"NH3": {"spin": "singlet", "reacting_bonds": ["H–N 1.01 Å, order 1.00"], "dipole_D": 1.7, "symmetry_number": 3}, "cyclo[OSiH2OSiH2OSiH2]": {"spin": "singlet", "reacting_bonds": ["Si–O 1.64 Å, order 1.11"], "charges_e": ["Si +0.51"], "dipole_D": 0.0, "symmetry_number": 6}, "NH2SiH2OSiH2OSiH2OH": {"spin": "singlet", "reacting_bonds": ["H–O 0.98 Å, order 0.90", "Si–N 1.74 Å, order 1.08"], "charges_e": ["Si +0.47"], "dipole_D": 2.94, "symmetry_number": 1}}, "the_parted_bond_in_the_product": "H–N 1.93 Å, order 0.09", "reaction_enthalpy_at_298_K_kJ_mol": {"ωB97M-V": 20.7, "PW6B95-D3(BJ)": 25.2, "PBE0-D3(BJ)": 14.1, "r²SCAN-D4": 17.6, "CCSD(T)": 23.9, "range": "11.1 kJ/mol, 55% of their mean size", "signs": "agree"}, "of_which_zero_point_kJ_mol": 5.5, "reaction_entropy_at_298_K_J_mol_K": -112.0, "ωB97M-V_reaction_free_energy_at_1_bar_kJ_mol": {"100 °C": 63.0, "200 °C": 74.7, "300 °C": 86.3, "400 °C": 97.7}, "paths": [{"whole_spin": "singlet", "tries": 128, "path": "The lowest found. A lower one may exist.", "stages": [{"saddle_between": "the reactants' complex and the product, by descents on the potential, whose saddle is like this one", "imaginary_mode_cm-1": "313i", "enthalpy_over_the_free_reactants_at_298_K_kJ_mol": {"ωB97M-V": 112.0, "PW6B95-D3(BJ)": 113.8, "PBE0-D3(BJ)": 102.8, "r²SCAN-D4": 103.1, "CCSD(T)": 120.2, "range": "17.4 kJ/mol, 16% of their mean size", "signs": "agree"}, "of_which_zero_point_kJ_mol": 4.0, "entropy_at_298_K_J_mol_K": -140.7, "parting": ["H–N 1.11 Å, order 0.76", "Si–O 2.39 Å, order 0.28"], "forming": ["H–O 1.43 Å, order 0.23", "Si–N 1.86 Å, order 0.82"], "charge_on_the_first_reactants_atoms_e": 0.31, "structure_Å": "N 0.00 0.00 0.00; H 0.63 0.31 -0.73; H 0.16 -0.98 0.19; H -1.07 0.25 -0.19; O -2.10 1.01 0.43; Si -3.25 2.09 0.66; H -3.99 1.91 1.94; H -4.23 2.15 -0.46; O -2.51 3.58 0.76; Si -0.95 3.76 0.35; H -0.48 5.10 0.77; H -0.75 3.56 -1.11; O 0.04 2.66 1.11; Si 0.03 1.09 1.51; H -0.82 0.55 2.57; H 1.44 0.85 1.94"}]}], "rates": {"°C": [100, 200, 300, 400], "log10_rate_constant_cm3_per_molecule_and_s": {"ωB97M-V": [-29.4, -25.9, -23.6, -21.9], "PW6B95-D3(BJ)": [-29.7, -26.1, -23.7, -22.1], "PBE0-D3(BJ)": [-28.1, -24.9, -22.7, -21.2], "r²SCAN-D4": [-28.2, -24.9, -22.8, -21.2], "CCSD(T)": [-30.5, -26.8, -24.3, -22.5], "range": [2.4, 1.9, 1.6, 1.3]}, "ωB97M-V_log10_chance_per_collision": [-20.2, -16.7, -14.4, -12.8], "ωB97M-V_limited_at_300_°C_by": "a saddle", "ωB97M-V_tunnelling_factor_at_the_highest_saddle": [1.1, 1.0, 1.0, 1.0]}, "run_times": ["search over shapes, conformers and spins, with the learned potential OrbMol-v2, 3 runs (4 to 16 atoms): 12 to 126 s each on 4 vCPUs (AMD EPYC, Intel Xeon).", "ωB97X-D3(BJ) relaxations and vibrations, and single points in four functionals, in PySCF (4 atoms): 16 s on 4 vCPUs (AMD EPYC).", "ωB97X-D3(BJ) relaxations and vibrations, and single points in four functionals, in PySCF, 2 runs (12 to 16 atoms): 376 to 1,156 s each on 8 vCPUs (AMD EPYC, Intel Xeon).", "search for a reaction's path, with the learned potential OrbMol-v2, 2 runs (16 atoms): 195 to 345 s each on 16 vCPUs (Intel Xeon).", "ωB97X-D3(BJ) saddle search and vibrations, and single points in four functionals, in PySCF (16 atoms): 868 s on 8 vCPUs (AMD EPYC).", "CCSD(T) in a triple-zeta basis, and MP2 in that and a quadruple-zeta one, in PySCF, 3 runs (12 to 16 atoms): 672 to 1,699 s each on 16 vCPUs (AMD EPYC, Intel Xeon).", "CCSD(T) in a triple-zeta basis, and MP2 in that and a quadruple-zeta one, in PySCF (4 atoms): 8 s on 4 vCPUs (AMD EPYC)."]}